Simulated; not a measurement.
{"material": "Pnma PtSi(101) on I4mm BaSrTi₂O₆(100) [perovskite (110)]", "family": "metals on semiconductors and insulators", "design": {"substrate": "BaSrTi2O6", "film": "PtSi", "fit": 1}, "method": "One abrupt interface between two stoichiometric slabs in vacuum, at 0 K, with the film strained to the substrate. Indices are on the axes of each space group's standard setting. Each crystal was relaxed beforehand in r²SCAN+rVV10 in VASP. The learned potential PET-MAD ranked its faces and endings, and with D3 chose the arrangement, and but for magnetic metals and some other magnets set the film's thinning and inner displacements and each slab's far face, which DFT holds as they are. r²SCAN+rVV10 in our DFT code (PAW, 480 eV, dipole correction) relaxed up to 6 Å on each side of the interface, and the same atoms of each slab alone, for up to three pairs of endings. The values are those of the pair with the highest work of separation less the cost of its two cuts, which is the potential's less what the bare slabs gain in DFT. Band edges are those of the unstrained bulk crystals in HSE06, plus any spin–orbit shift from r²SCAN in VASP, lined up by the atoms' potentials in each slab's middle, and followed to the interface along any field there.", "check_against_measurements": {"summary": "The barriers were compared with published measurements on 249 pairs, whatever face was measured and with a pair's two barriers related by its measured gap, and were 0.45 eV off for electrons and 0.53 for holes (root mean square), with the largest misses on wide gaps. Their differences between two substrates under one metal beat predicting none, though for electrons only narrowly without the gaps of over 5 eV, but those between two metals on one substrate didn't: they were 0.44 eV off against 0.38, though 70% of those measured at 0.2 eV or more had the right sign. The works were compared with those of 62 pairs, mostly from liquid drops on ceramics or glass and then raised by 28% (the median by which the solid metals' calculated surface energies exceed their liquids' measured surface tensions), and were 0.76 J/m² too high on average, most of all on nitrides, SiC and diamond, and their differences were worse than predicting none (1.04 against 0.54 J/m²). The dipole is unchecked. Where two metals' barriers were calculated to differ by 0.65 eV or more, the measured difference was typically a third of that, so a ranking of metals is the calculation's, and may not hold in real contacts. The 25 electron barriers that were calculated at 0.6 eV or less, with 1.5 eV or more for holes, were 0.5 eV too low on average. About a fifth of the library was added after this comparison: most of its magnets, ordered alloys and semimetals, every crystal of over 24 atoms, and those with Pr, Nd or a noble gas. Eleven electron barriers with those metals, seven of them Cr's, were then 0.77 eV off, or 0.43 without Cr on BN, which was 2.2 eV too low. Three more were stopped unfinished.", "properties": {"electron barrier": {"bar": "missed, with an error in a change of substrate of 0.63 eV, against a bar of 0.40 and 1.31 for predicting no change", "least_change_taken_as_resolved": "0.65 eV"}, "hole barrier": {"bar": "missed, with an error in a change of substrate of 0.80 eV, against a bar of 0.40 and 1.71 for predicting no change", "least_change_taken_as_resolved": "0.8 eV"}}, "failed": {"a barrier's change between two metals on one substrate": "an error of 0.44 eV, against a bar of 0.40 and 0.38 for predicting no change", "work of separation": "an error in a change of 1.04 J/m², against a bar of 0.45 and 0.54 for predicting no change"}}, "known_limit": "Against measurements of liquid metals on crystals with a gap, this method's works of separation did worse than predicting no change. They are those of ideal, clean faces, and can be many times the measured ones, above all on diamond, SiC and nitrides. Our DFT code often warns that a k-mesh, which is shifted off Γ, lacks the crystal's symmetry. For 107 bulk crystals with that warning, the HSE06 gaps were within 0.1 eV of VASP's. Its effect on the slabs is untested.", "warnings": ["BaSrTi₂O₆ is a small ordered cell, which stands for a crystal whose mixed atoms are usually disordered. Its gap and band edges may differ from a random one's by a few tenths of an eV.", "Nothing tests how far the two crystals would react in time, or whether this interface could be grown. Other faces, endings or oxygen contents can give very different values."], "caution": "Some of these results are doubtful; see the notes after them.", "substrate": {"formula": "BaSrTi2O6", "space_group": "I4mm", "lattice_lengths_A": [5.577, 5.577, 7.928], "face": "(100)", "cells_in_the_ending": 1, "outer_planes_before_relaxing": "O₂, BaSrTi₂O₂ at 1.4 Å, O₄ at 2.8 Å (the cut goes through a plane of O₄, and leaves it partly filled, with O₂)", "on_the_relaxed_bare_face": "each element's outermost atom lies at a depth of 0.0 Å for O, 0.9 Å for Ba, 1.1 Å for Sr and 1.2 Å for Ti", "hse06_gap_eV": 3.31, "r2scan_rvv10_gap_without_spin_orbit_coupling_eV": 2.23, "spin_orbit_coupling_included": true, "bare_ionisation_energy_eV": 7.02, "bare_electron_affinity_eV": 3.72}, "film": {"formula": "PtSi", "space_group": "Pnma", "lattice_lengths_A": [5.611, 3.606, 5.932], "face": "(101)", "cells_in_the_ending": 1, "outer_planes_before_relaxing": "Pt₂Si, Si at 0.9 Å, Si at 1.7 Å, Pt₂Si at 2.5 Å", "on_the_relaxed_bare_face": "each element's outermost atom lies at a depth of 0.0 Å for Si and 0.1 Å for Pt", "note": "The lattice lengths are the unstrained crystal's, and the bare levels the strained film's.", "bare_work_function_eV": 5.06}, "fit": "3 cells of PtSi(101) on 2 of BaSrTi₂O₆(100), with [10-1] along [001], in 88.4 Å² and 212 atoms; the film is strained by +3.1% and −2.9% in the plane and −0.4% along its normal", "values": {"electron_barrier_eV": 0.06, "hole_barrier_eV": 3.24, "work_of_separation_J_per_m2": 1.24, "shortest_distance_across_A": 1.67, "interface_dipole_eV": 1.27}, "standard_errors": {"electron_barrier_eV": 0.2, "hole_barrier_eV": 0.2, "interface_dipole_eV": 0.2}, "definitions": {"electron_barrier_eV": "The substrate's conduction edge less the Fermi level.", "hole_barrier_eV": "The Fermi level less the substrate's valence edge.", "work_of_separation_J_per_m2": "The energy to part the interface into two relaxed slabs, with the film still strained.", "shortest_distance_across_A": "The shortest distance between an atom of the substrate and one of the film.", "interface_dipole_eV": "How far joining raises the film's levels against the substrate's, from where a common vacuum level puts them.", "standard_errors": "Rough allowances for tied endings, a field in a slab, charge in r²SCAN's bands or a semimetal's gap on the k-mesh. They aren't statistical, and leave out the method's own error."}, "search": ["the learned potential PET-MAD, with D3's dispersion, relaxed 32 placings, and has a work of separation of 1.23 J/m² for this one", "BaSrTi₂O₆ ends, before relaxing and in one cell of its face, in O₂, BaSrTi₂O₂ at 1.4 Å, O₄ at 2.8 Å (the cut goes through a plane of O₄, and leaves it partly filled, with O₂)", "PtSi ends, before relaxing and in one cell of its face, in Pt₂Si, Si at 0.9 Å, Si at 1.7 Å, Pt₂Si at 2.5 Å", "BaSrTi₂O₆'s indices are on its ordered cell's axes, and its (100) is the (110) face of its parent perovskite"], "other_endings": [], "bonding": "shortest distance across 1.67 Å (Si–O, the film's atom first); contacts within 1.17 times their covalent radii and 0.7 Å of both atoms' shortest: Si–O 3.4 per nm² at 1.67–1.69 Å, Pt–O 1.1 per nm² at 2.27 Å, Pt–Sr 1.1 per nm² at 3.35 Å, Pt–Ba 2.3 per nm² at 3.37–3.39 Å, Si–Sr 1.1 per nm² at 3.57 Å", "structure": {"cell_A": [[0.0, 7.928, 0.0], [-11.154, 0.0, 0.0], [0.0, 0.0, 44.8]], "symbols": "O O Ba Sr Ti Ti O O O O O O Ba Sr Ti Ti O O O O O O Ba Sr Ti Ti O O O O O O Ba Sr Ti Ti O O O O O O Ba Sr Ti Ti O O O O O O Ba Sr Ti Ti O O O O O O Ba Sr Ti Ti O O O O O O Ba Sr Ti Ti O O O O O O Ba Sr Ti Ti O O O O O O Ba Sr Ti Ti O O O O O O Ba Sr Ti Ti O O O O O O Ba Sr Ti Ti O O O O O O Ba Sr Ti Ti O O O O O O Ba Sr Ti Ti O O O O Pt Pt Si Si Si Si Pt Pt Pt Pt Si Si Si Si Pt Pt Pt Pt Si Si Si Si Pt Pt Pt Pt Si Si Si Si Pt Pt Pt Pt Si Si Si Si Pt Pt Pt Pt Si Si Si Si Pt Pt Pt Pt Si Si Si Si Pt Pt Pt Pt Si Si Si Si Pt Pt Pt Pt Si Si Si Si Pt Pt", "substrate_atoms": 140, "positions_from_the_learned_potential_A": [[-4.37, 2.05, 6.6], [-1.24, 5.78, 6.6], [-5.58, 7.88, 7.52], [-5.61, 3.92, 7.77], [-2.54, 5.9, 7.77], [-3.07, 1.96, 7.76], [-2.81, 7.87, 7.64], [-2.77, 3.89, 7.76], [-1.52, 5.95, 9.25], [-4.36, 5.86, 8.95], [-4.08, 1.87, 9.25], [-1.24, 1.91, 8.97], [-2.8, 3.93, 10.52], [-2.78, 7.92, 10.52], [-5.64, 1.98, 10.48], [-5.52, 5.98, 10.48], [-5.59, 3.87, 10.48], [-5.56, 7.84, 10.49], [-4.18, 1.91, 11.89], [-1.4, 1.91, 11.89], [-1.39, 5.87, 11.89], [-4.19, 5.87, 11.89], [-5.58, 7.89, 13.28], [-5.58, 3.95, 13.28], [-2.79, 5.95, 13.28], [-2.79, 1.98, 13.28], [-2.79, 7.84, 13.28], [-2.79, 3.88, 13.28], [-1.39, 5.87, 14.68], [-4.19, 5.87, 14.68], [-4.18, 1.91, 14.68], [-1.4, 1.91, 14.68], [-2.79, 3.93, 16.07], [-2.79, 7.92, 16.07], [-5.58, 1.98, 16.07], [-5.58, 5.95, 16.07], [-5.58, 3.88, 16.07], [-5.58, 7.84, 16.07], [-4.18, 1.91, 17.46], [-1.4, 1.91, 17.46], [-1.39, 5.87, 17.47], [-4.19, 5.87, 17.47], [-5.58, 7.89, 18.86], [-5.58, 3.95, 18.86], [-2.79, 5.95, 18.86], [-2.79, 1.98, 18.86], [-2.79, 7.84, 18.86], [-2.79, 3.88, 18.86], [-1.43, 5.9, 20.35], [-4.21, 5.87, 20.25], [-4.13, 1.89, 20.35], [-1.37, 1.92, 20.32], [-2.77, 3.93, 21.63], [-2.79, 7.88, 21.66], [-5.58, 1.95, 21.59], [-5.57, 5.96, 21.64], [-5.57, 3.87, 21.69], [-5.54, 7.86, 21.7], [-4.29, 1.93, 23.27], [-1.38, 1.88, 23.16], [-1.19, 5.84, 23.24], [-4.07, 5.87, 22.94], [-5.55, 7.83, 24.77], [-5.56, 3.98, 24.33], [-2.97, 5.91, 24.42], [-2.79, 2.0, 24.32], [-2.77, 7.8, 24.4], [-2.68, 3.86, 24.41], [-4.26, 5.68, 25.61], [-2.68, 1.85, 26.24], [-9.95, 2.05, 6.6], [-6.82, 5.78, 6.6], [-0.0, 7.88, 7.52], [-0.03, 3.92, 7.77], [-8.11, 5.9, 7.77], [-8.64, 1.96, 7.76], [-8.38, 7.87, 7.64], [-8.35, 3.89, 7.76], [-7.09, 5.95, 9.25], [-9.94, 5.86, 8.95], [-9.66, 1.87, 9.25], [-6.81, 1.91, 8.97], [-8.38, 3.93, 10.52], [-8.36, 7.92, 10.52], [-0.06, 1.98, 10.48], [-11.1, 5.98, 10.48], [-0.01, 3.87, 10.48], [-11.14, 7.84, 10.49], [-9.76, 1.91, 11.89], [-6.97, 1.91, 11.89], [-6.97, 5.87, 11.89], [-9.76, 5.87, 11.89], [0.0, 7.89, 13.28], [0.0, 3.95, 13.28], [-8.37, 5.95, 13.28], [-8.37, 1.98, 13.28], [-8.37, 7.84, 13.28], [-8.37, 3.88, 13.28], [-6.97, 5.87, 14.68], [-9.76, 5.87, 14.68], [-9.76, 1.91, 14.68], [-6.97, 1.91, 14.68], [-8.37, 3.93, 16.07], [-8.37, 7.92, 16.07], [0.0, 1.98, 16.07], [0.0, 5.95, 16.07], [0.0, 3.88, 16.07], [0.0, 7.84, 16.07], [-9.76, 1.91, 17.46], [-6.97, 1.91, 17.46], [-6.97, 5.87, 17.47], [-9.76, 5.87, 17.47], [0.0, 7.89, 18.86], [0.0, 3.95, 18.86], [-8.37, 5.95, 18.86], [-8.37, 1.98, 18.86], [-8.37, 7.84, 18.86], [-8.37, 3.88, 18.86], [-6.99, 5.91, 20.34], [-9.79, 5.87, 20.25], [-9.71, 1.89, 20.37], [-6.91, 1.92, 20.24], [-8.36, 3.94, 21.59], [-8.38, 7.9, 21.59], [-11.13, 1.95, 21.66], [-0.06, 5.96, 21.67], [-11.13, 3.87, 21.71], [-0.01, 7.86, 21.71], [-9.85, 1.9, 23.28], [-7.08, 1.85, 22.91], [-6.81, 5.88, 23.25], [-9.62, 5.97, 22.93], [-0.03, 7.89, 24.68], [-11.12, 3.95, 24.4], [-8.45, 5.97, 24.26], [-8.22, 2.01, 24.28], [-8.31, 7.85, 24.49], [-8.35, 3.89, 24.34], [-9.8, 5.75, 25.59], [-6.73, 2.14, 25.51], [-6.28, 1.45, 38.08], [-4.41, 5.37, 38.03], [-4.41, 2.96, 38.2], [-4.41, 7.71, 37.45], [-6.27, 5.6, 36.64], [-6.26, 2.34, 35.93], [-6.28, 7.86, 35.66], [-4.39, 3.83, 35.66], [-6.26, 5.5, 34.16], [-4.42, 1.52, 34.1], [-4.4, 7.06, 34.0], [-4.41, 3.85, 33.27], [-6.27, 1.77, 32.55], [-6.3, 6.51, 31.82], [-6.19, 4.13, 31.73], [-4.47, 0.11, 31.61], [-6.48, 1.84, 30.24], [-4.26, 5.67, 30.05], [-4.59, 3.29, 29.81], [-4.24, 0.06, 29.14], [-6.32, 5.94, 28.5], [-6.44, 2.5, 27.12], [-6.23, 0.31, 27.97], [-4.82, 4.16, 27.64], [-9.99, 1.45, 38.08], [-8.13, 5.37, 38.03], [-8.13, 2.96, 38.2], [-8.13, 7.71, 37.45], [-9.99, 5.6, 36.64], [-9.97, 2.34, 35.93], [-9.99, 7.86, 35.66], [-8.11, 3.83, 35.66], [-9.98, 5.5, 34.16], [-8.13, 1.52, 34.1], [-8.12, 7.06, 34.0], [-8.13, 3.85, 33.27], [-9.99, 1.77, 32.55], [-10.05, 6.47, 31.81], [-9.96, 4.09, 31.72], [-8.26, 0.14, 31.72], [-10.13, 1.83, 30.12], [-8.07, 5.75, 30.26], [-8.26, 3.38, 29.92], [-8.16, 0.06, 29.28], [-9.92, 5.75, 27.27], [-9.94, 2.75, 27.66], [-9.96, 0.23, 27.82], [-7.93, 4.26, 27.78], [-2.56, 1.45, 38.08], [-0.7, 5.37, 38.03], [-0.69, 2.96, 38.2], [-0.7, 7.71, 37.45], [-2.55, 5.6, 36.64], [-2.54, 2.34, 35.93], [-2.56, 7.86, 35.66], [-0.68, 3.83, 35.66], [-2.54, 5.5, 34.16], [-0.7, 1.52, 34.1], [-0.69, 7.06, 34.0], [-0.69, 3.85, 33.27], [-2.55, 1.77, 32.55], [-2.59, 6.47, 31.82], [-2.54, 4.05, 31.73], [-0.8, 0.16, 31.66], [-2.71, 1.84, 30.04], [-0.73, 5.71, 30.27], [-0.8, 3.34, 29.84], [-0.63, 7.91, 29.21], [-2.38, 5.88, 28.43], [-2.71, 2.96, 27.53], [-2.37, 0.14, 27.69], [-0.73, 4.29, 27.68]], "relaxed_positions_A": [[-4.37, 2.05, 6.6], [-1.24, 5.78, 6.6], [-5.58, 7.88, 7.52], [-5.61, 3.92, 7.77], [-2.54, 5.9, 7.77], [-3.07, 1.96, 7.76], [-2.81, 7.87, 7.64], [-2.77, 3.89, 7.76], [-1.52, 5.95, 9.25], [-4.36, 5.86, 8.95], [-4.08, 1.87, 9.25], [-1.24, 1.91, 8.97], [-2.8, 3.93, 10.52], [-2.78, 7.92, 10.52], [-5.64, 1.98, 10.48], [-5.52, 5.98, 10.48], [-5.59, 3.87, 10.48], [-5.56, 7.84, 10.49], [-4.18, 1.91, 11.89], [-1.4, 1.91, 11.89], [-1.39, 5.87, 11.89], [-4.19, 5.87, 11.89], [-5.58, 7.89, 13.28], [-5.58, 3.95, 13.28], [-2.79, 5.95, 13.28], [-2.79, 1.98, 13.28], [-2.79, 7.84, 13.28], [-2.79, 3.88, 13.28], [-1.39, 5.87, 14.68], [-4.19, 5.87, 14.68], [-4.18, 1.91, 14.68], [-1.4, 1.91, 14.68], [-2.79, 3.93, 16.07], [-2.79, 7.92, 16.07], [-5.58, 1.98, 16.07], [-5.58, 5.95, 16.07], [-5.58, 3.88, 16.07], [-5.58, 7.84, 16.07], [-4.18, 1.91, 17.46], [-1.4, 1.91, 17.46], [-1.39, 5.87, 17.47], [-4.19, 5.87, 17.47], [-5.58, 7.89, 18.86], [-5.58, 3.95, 18.86], [-2.79, 5.95, 18.86], [-2.79, 1.98, 18.86], [-2.79, 7.84, 18.86], [-2.79, 3.88, 18.86], [-1.43, 5.9, 20.34], [-4.21, 5.86, 20.24], [-4.13, 1.88, 20.34], [-1.36, 1.91, 20.31], [-2.75, 3.92, 21.63], [-2.78, 7.87, 21.66], [-5.57, 1.96, 21.59], [-5.56, 5.97, 21.64], [-5.56, 3.86, 21.68], [-5.54, 7.85, 21.69], [-4.29, 1.91, 23.25], [-1.36, 1.89, 23.15], [-1.16, 5.82, 23.22], [-4.04, 5.88, 22.93], [-5.52, 7.84, 24.78], [-5.54, 3.95, 24.34], [-2.96, 5.89, 24.43], [-2.78, 1.98, 24.3], [-2.75, 7.8, 24.38], [-2.71, 3.85, 24.38], [-4.27, 5.7, 25.59], [-2.72, 1.88, 26.21], [-9.95, 2.05, 6.6], [-6.82, 5.78, 6.6], [-0.0, 7.88, 7.52], [-0.03, 3.92, 7.77], [-8.11, 5.9, 7.77], [-8.64, 1.96, 7.76], [-8.38, 7.87, 7.64], [-8.35, 3.89, 7.76], [-7.09, 5.95, 9.25], [-9.94, 5.86, 8.95], [-9.66, 1.87, 9.25], [-6.81, 1.91, 8.97], [-8.38, 3.93, 10.52], [-8.36, 7.92, 10.52], [-0.06, 1.98, 10.48], [-11.1, 5.98, 10.48], [-0.01, 3.87, 10.48], [-11.14, 7.84, 10.49], [-9.76, 1.91, 11.89], [-6.97, 1.91, 11.89], [-6.97, 5.87, 11.89], [-9.76, 5.87, 11.89], [0.0, 7.89, 13.28], [0.0, 3.95, 13.28], [-8.37, 5.95, 13.28], [-8.37, 1.98, 13.28], [-8.37, 7.84, 13.28], [-8.37, 3.88, 13.28], [-6.97, 5.87, 14.68], [-9.76, 5.87, 14.68], [-9.76, 1.91, 14.68], [-6.97, 1.91, 14.68], [-8.37, 3.93, 16.07], [-8.37, 7.92, 16.07], [0.0, 1.98, 16.07], [0.0, 5.95, 16.07], [0.0, 3.88, 16.07], [0.0, 7.84, 16.07], [-9.76, 1.91, 17.46], [-6.97, 1.91, 17.46], [-6.97, 5.87, 17.47], [-9.76, 5.87, 17.47], [0.0, 7.89, 18.86], [0.0, 3.95, 18.86], [-8.37, 5.95, 18.86], [-8.37, 1.98, 18.86], [-8.37, 7.84, 18.86], [-8.37, 3.88, 18.86], [-6.99, 5.9, 20.34], [-9.79, 5.87, 20.24], [-9.7, 1.88, 20.35], [-6.92, 1.92, 20.24], [-8.35, 3.94, 21.6], [-8.37, 7.91, 21.6], [-11.12, 1.95, 21.65], [-0.04, 5.96, 21.66], [-11.11, 3.87, 21.69], [-0.0, 7.86, 21.7], [-9.83, 1.9, 23.26], [-7.05, 1.85, 22.93], [-6.78, 5.86, 23.25], [-9.61, 5.96, 22.93], [-0.02, 7.88, 24.63], [-11.09, 3.95, 24.39], [-8.42, 5.97, 24.27], [-8.21, 1.99, 24.3], [-8.28, 7.84, 24.44], [-8.33, 3.88, 24.34], [-9.72, 5.77, 25.63], [-6.74, 2.11, 25.57], [-6.39, 1.45, 38.08], [-4.53, 5.37, 38.03], [-4.52, 2.96, 38.2], [-4.53, 7.71, 37.45], [-6.38, 5.6, 36.63], [-6.37, 2.34, 35.93], [-6.39, 7.86, 35.66], [-4.51, 3.83, 35.66], [-6.37, 5.5, 34.16], [-4.53, 1.52, 34.1], [-4.52, 7.06, 34.0], [-4.52, 3.85, 33.27], [-6.38, 1.77, 32.55], [-6.38, 6.52, 31.79], [-6.31, 4.15, 31.74], [-4.55, 0.12, 31.61], [-6.55, 1.92, 30.22], [-4.39, 5.72, 29.99], [-4.64, 3.33, 29.8], [-4.26, 0.1, 29.07], [-6.44, 5.97, 28.45], [-6.51, 2.54, 27.17], [-6.32, 0.35, 28.03], [-4.9, 4.18, 27.62], [-10.11, 1.45, 38.08], [-8.24, 5.37, 38.03], [-8.24, 2.96, 38.2], [-8.24, 7.71, 37.45], [-10.1, 5.6, 36.63], [-10.09, 2.34, 35.93], [-10.11, 7.86, 35.66], [-8.22, 3.83, 35.66], [-10.09, 5.5, 34.16], [-8.25, 1.52, 34.1], [-8.23, 7.06, 34.0], [-8.24, 3.85, 33.27], [-10.1, 1.77, 32.55], [-10.13, 6.5, 31.82], [-10.07, 4.11, 31.75], [-8.31, 0.16, 31.71], [-10.23, 1.88, 30.14], [-8.21, 5.76, 30.23], [-8.38, 3.39, 29.92], [-8.29, 0.08, 29.25], [-10.06, 5.86, 27.27], [-10.02, 2.76, 27.59], [-10.09, 0.3, 27.82], [-8.04, 4.25, 27.79], [-2.67, 1.45, 38.08], [-0.81, 5.37, 38.03], [-0.81, 2.96, 38.2], [-0.81, 7.71, 37.45], [-2.66, 5.6, 36.63], [-2.65, 2.34, 35.93], [-2.67, 7.86, 35.66], [-0.79, 3.83, 35.66], [-2.65, 5.5, 34.16], [-0.81, 1.52, 34.1], [-0.8, 7.06, 34.0], [-0.8, 3.85, 33.27], [-2.66, 1.77, 32.55], [-2.69, 6.48, 31.81], [-2.67, 4.08, 31.76], [-0.86, 0.17, 31.69], [-2.79, 1.89, 30.09], [-0.82, 5.69, 30.29], [-0.89, 3.36, 29.77], [-0.68, 7.89, 29.28], [-2.42, 5.96, 28.43], [-2.8, 3.07, 27.41], [-2.35, 0.23, 27.72], [-0.81, 4.34, 27.61]], "largest_force_eV_per_A": 0.092}, "notes_on_the_results": {"warnings": ["BaSrTi₂O₆'s bare levels, and so the dipole, are those of its partly filled plane, and may be far from a real surface's. So may the line-up, where the crystals hardly bond.", "The Fermi level has reached r²SCAN's own conduction band, whose carriers hold it back, so the barriers are less sure. The edges are read just behind the relaxed atoms.", "The joined cell has rearranged, moving an atom of O in BaSrTi₂O₆ by 1.4 Å and an atom of Si in PtSi by 1.2 Å, and another search could end elsewhere."]}, "run_times": ["structure search with the learned potential PET-MAD and D3 (212 atoms): 723 s on 16 vCPUs (AMD EPYC).", "r²SCAN+rVV10 potentials and edges of a bulk crystal in our DFT code (10 atoms): 10 s on 16 vCPUs (AMD EPYC).", "HSE06 band edges of a bulk crystal in our DFT code (10 atoms): 11 s on 16 vCPUs (AMD EPYC).", "r²SCAN+rVV10 relaxation of a slab in our DFT code, 3 runs (72 to 212 atoms): 144 to 3,637 s each on 16 vCPUs (Intel Xeon).", "r²SCAN+rVV10 single point of a slab in our DFT code (212 atoms): 284 s on 60 vCPUs (Intel Xeon).", "r²SCAN+rVV10 single point of a slab in our DFT code, 2 runs (72 to 140 atoms): 94 to 302 s each on 16 vCPUs (Intel Xeon)."]}